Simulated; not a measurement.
{"series": "Competing phases: Ruddlesden–Popper Baₙ₊₁SnₙO₃ₙ₊₁, stress-free", "what_changes": "n", "about": "These values are gathered from the members' own records, and the series may have further members that aren't given here. A pair of members is compared in the methods that have both. The methods disagree on it if two put it in opposite orders, each by more than any stated margin, and it's otherwise too close to tell if one is within that margin. Signs are counted likewise. A percentage is null where the mean size is within the margin. Agreement between methods doesn't show that they're right.", "quantities": [{"quantity": "its energy over the compounds into which it could split, in meV per formula unit", "methods_and_checks": ["DFT in VASP at 0 K, in small ordered cells, from structures that the learned potential PET-MAD proposed. Each functional has its own relaxations, but for HSE06, which is on the r²SCAN+rVV10 structures. For such cells it has no check against measurements."], "members": [{"member": "1", "r²SCAN+rVV10": -427.7, "PBEsol": -478.5, "LDA": -460.3, "HSE06": -454.7}, {"member": "2", "r²SCAN+rVV10": -454.3, "PBEsol": -509.5, "LDA": -491.0, "HSE06": -476.0}, {"member": "3", "r²SCAN+rVV10": -456.4, "PBEsol": -511.2, "LDA": -493.8, "HSE06": -467.8}, {"member": "4", "r²SCAN+rVV10": -456.2, "PBEsol": -509.9, "LDA": -493.5, "HSE06": -458.6}], "agreement": {"margin": 1.5, "all methods": {"on_each_member's_sign": {"agree": 4, "disagree": 0}, "on_each_pair's_order": {"agree": 3, "disagree": 2, "too_close_to_tell": 1}}, "PBEsol against r²SCAN+rVV10": {"on_each_member's_sign": {"agree": 4, "disagree": 0}, "on_each_pair's_order": {"agree": 4, "disagree": 0, "too_close_to_tell": 2}, "mean_difference": -53.6, "mean_absolute_difference_as_percent_of_the_mean_size": 12.0, "mean_absolute_difference_in_changes_between_members_as_percent_of_their_mean_size": 16.2}, "LDA against r²SCAN+rVV10": {"on_each_member's_sign": {"agree": 4, "disagree": 0}, "on_each_pair's_order": {"agree": 5, "disagree": 0, "too_close_to_tell": 1}, "mean_difference": -36.0, "mean_absolute_difference_as_percent_of_the_mean_size": 8.0, "mean_absolute_difference_in_changes_between_members_as_percent_of_their_mean_size": 17.0}, "HSE06 against r²SCAN+rVV10": {"on_each_member's_sign": {"agree": 4, "disagree": 0}, "on_each_pair's_order": {"agree": 3, "disagree": 2, "too_close_to_tell": 1}, "mean_difference": -15.6, "mean_absolute_difference_as_percent_of_the_mean_size": 3.5, "mean_absolute_difference_in_changes_between_members_as_percent_of_their_mean_size": 95.6}}}]}